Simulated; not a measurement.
{"title": "Cd dissolved in Ti₂AlN", "series": ["Cd in conducting nitrides, between the sites", "Cd in conducting nitrides, on a metal's site", "Cd in conducting nitrides, on a non-metal's site", "Guests in Ti₂AlN, between the sites", "Guests in Ti₂AlN, on the Al site", "Guests in Ti₂AlN, on the N site", "Guests in Ti₂AlN, on the Ti site"], "method": "Plane-wave PAW DFT in our DFT code, in a neutral periodic cell of the ideal crystal, of fixed size, at 0 K, with no zero-point energy or spin–orbit coupling. The learned potential PET-OMat-S 1.0 proposed starting structures, and gives none of the values. r²SCAN relaxed them with quicker settings: a 2×2×2 k-mesh, a smearing of 0.2 eV, coarser grids, larger cores for a host's late metals, and plane waves that fade out around 390 eV. r²SCAN's energies are single points at those structures, on a 6×6×5 mesh (interpolated from a coarser one) with that cutoff at 510 eV and a search for lower electronic and magnetic states, and are extrapolated from a smearing of 0.1 eV to none. PBEsol, RPBE and optB86b-vdW gave single points on the coarse mesh, with spin only where r²SCAN has moments and with those structures stretched to each one's own lattice, and take r²SCAN's correction for the mesh.", "definitions": "A solution energy is that of putting one guest atom in the crystal, and is positive where that costs energy. The guest comes from hexagonal close-packed Cd. A removed host atom joins its own pure element (hexagonal close-packed Ti; face-centred cubic Al; N₂ gas), so energies for different sites aren't for one equilibrium. A relaxation volume is by how much the defect would swell the crystal at a fixed shape (which the bulk modulus also assumes), from the cell's pressure. The strain energy is roughly what that swelling would take off the solution energy, and hasn't been taken off.", "known_errors": "These solution energies haven't been checked against measurements. In tests, a final mesh 1.6 times as dense moved 9 solution energies by 0.03 eV on average (0.9% of their size, and 0.06 eV at most). Cells of twice the size moved 15 solution energies by 0.05 eV on average (1.4% of their size, and 0.19 eV at most). VASP in our DFT code's place moved 9 solution energies by 0.01 eV on average (0.3% of their size, and 0.03 eV at most).", "host": {"name": "Ti₂AlN", "structure": "layered MAX phase", "space_group": "P6_3/mmc (194)", "r²SCAN lattice constants, Å": [2.977, 2.977, 13.621], "r²SCAN bulk modulus, GPa": 167, "supercell": "128 sites, at least 11.91 Å from their images", "formation energy, eV per atom": {"r²SCAN": -1.3, "PBEsol": -1.29, "RPBE": -1.07, "optB86b-vdW": -1.28}, "r²SCAN mean Bader charges, e": {"Ti": 1.36, "Al": -0.84, "N": -1.88}}, "sites": {"on the Ti site": {"solution energy, eV": {"against pure Ti": {"r²SCAN": 3.6, "PBEsol": 3.61, "RPBE": 3.44, "optB86b-vdW": 3.54}}, "agreement": "r²SCAN, PBEsol, RPBE and optB86b-vdW put it from 3.44 to 3.61 eV, a spread of 5% of r²SCAN's value.", "in r²SCAN": {"guest's nearest atoms' distances, Å": {"N": [2.53, 2.53, 2.53], "Al": [2.64, 2.64, 2.65], "Ti": [3.03, 3.03, 3.03, 3.03, 3.03, 3.03]}, "guest's Bader charge, e": -0.39, "guest's Bader volume, Å³": 20.0, "guest's moment, μB": 0.0, "relaxation volume, Å³": 7.0, "those distances in the perfect crystal, Å": {"N": [2.08, 2.08, 2.08]}, "guest's distance from the site, Å": 0.57, "largest move of a host atom, Å": 0.28, "strain energy of the fixed cell, eV": 0.02, "atoms around the guest (x y z from it, Å)": "N -1.54 -0.89 1.79; N 1.54 -0.90 1.80; N 0.00 1.78 1.80; Al 1.72 0.99 -1.75; Al 0.00 -1.99 -1.75; Al -1.72 0.99 -1.75; Ti -1.50 -2.56 0.60; Ti -2.97 -0.01 0.60; Ti 2.97 -0.01 0.61; Ti 1.47 2.58 0.61; Ti 1.50 -2.57 0.60; Ti -1.47 2.58 0.60; Ti 1.46 0.85 2.88; Ti 0.00 -1.70 2.88; Ti -1.47 0.85 2.88"}}, "on the Al site": {"solution energy, eV": {"against pure Al": {"r²SCAN": 1.01, "PBEsol": 0.84, "RPBE": 0.99, "optB86b-vdW": 0.91}}, "agreement": "r²SCAN, PBEsol, RPBE and optB86b-vdW put it from 0.84 to 1.01 eV, a spread of 17% of r²SCAN's value.", "in r²SCAN": {"guest's nearest atoms' distances, Å": {"Ti": [2.86, 2.86, 2.87, 2.87, 2.87, 2.87], "Al": [2.99, 2.99, 3.0, 3.0, 3.0, 3.0]}, "guest's Bader charge, e": -1.18, "guest's Bader volume, Å³": 23.7, "guest's moment, μB": 0.0, "relaxation volume, Å³": 5.0, "those distances in the perfect crystal, Å": {"Ti": [2.82, 2.82, 2.82, 2.82, 2.82, 2.82], "Al": [2.98, 2.98, 2.98, 2.98, 2.98, 2.98]}, "guest's distance from the site, Å": 0.0, "largest move of a host atom, Å": 0.05, "strain energy of the fixed cell, eV": 0.01, "atoms around the guest (x y z from it, Å)": "Ti -1.50 -0.87 -2.28; Ti -1.50 -0.87 2.28; Ti 0.01 1.74 -2.28; Ti 0.01 1.74 2.28; Ti 1.51 -0.87 2.28; Ti 1.51 -0.87 -2.28; Al -2.99 0.00 0.00; Al -1.50 -2.59 0.00; Al -1.49 2.60 0.00; Al 1.50 2.60 0.00; Al 3.00 0.00 0.00; Al 1.51 -2.59 0.00"}}, "on the N site": {"solution energy, eV": {"against pure N": {"r²SCAN": 10.88, "PBEsol": 10.61, "RPBE": 9.78, "optB86b-vdW": 10.45}}, "agreement": "r²SCAN, PBEsol, RPBE and optB86b-vdW put it from 9.78 to 10.88 eV, a spread of 10% of r²SCAN's value.", "in r²SCAN": {"guest's nearest atoms' distances, Å": {"Ti": [2.43, 2.43, 2.43, 2.43, 2.43, 2.43], "N": [3.02, 3.02, 3.02, 3.02, 3.02, 3.02]}, "guest's Bader charge, e": -1.02, "guest's Bader volume, Å³": 19.5, "guest's moment, μB": 0.0, "relaxation volume, Å³": 25.6, "those distances in the perfect crystal, Å": {"Ti": [2.08, 2.08, 2.08, 2.08, 2.08, 2.08]}, "guest's distance from the site, Å": 0.0, "largest move of a host atom, Å": 0.35, "strain energy of the fixed cell, eV": 0.2, "atoms around the guest (x y z from it, Å)": "Ti -1.76 1.01 -1.33; Ti 0.00 -2.03 -1.33; Ti 1.76 -1.01 1.33; Ti 0.00 2.03 1.33; Ti 1.76 1.02 -1.33; Ti -1.76 -1.02 1.33; N 1.51 -2.62 0.00; N -1.51 2.62 0.00; N -1.51 -2.62 0.00; N -3.02 0.00 0.00; N 3.02 0.00 0.00; N 1.51 2.62 0.00"}}, "added, as an interstitial": {"solution energy, eV": {"r²SCAN": 3.07, "PBEsol": 3.03, "RPBE": 3.05, "optB86b-vdW": 2.96}, "agreement": "r²SCAN, PBEsol, RPBE and optB86b-vdW put it from 2.96 to 3.07 eV, a spread of 4% of r²SCAN's value.", "in r²SCAN": {"form": "The guest is on a site of Al, 0.07 Å from its centre. Empty or shared site: Al (3.0 Å from the guest). An atom of Al (3.4 Å from the guest) lies off the sites, 2.32 Å from an atom of Al. An atom of Al (3.5 Å from the guest) lies off the sites, 2.32 Å from an atom of Al.", "guest's nearest atoms' distances, Å": {"Ti": [2.84, 2.84, 2.86, 2.86, 2.86, 2.86], "Al": [2.93, 2.95, 2.96, 2.96, 3.13, 3.41, 3.48]}, "guest's moment, μB": 0.0, "relaxation volume, Å³": 17.2, "atoms around the guest (x y z from it, Å)": "Ti -1.48 0.82 -2.28; Ti -1.48 0.82 2.28; Ti 0.04 -1.80 -2.22; Ti 0.04 -1.81 2.22; Ti 1.55 0.80 -2.27; Ti 1.55 0.80 2.27; Al -1.44 2.55 0.00; Al 1.95 -2.21 0.00; Al 1.53 2.53 0.00; Al -2.96 -0.06 0.00; Al 3.13 0.09 0.00; Al -2.16 -2.64 0.00; Al 0.00 -3.48 0.00", "strain energy of the fixed cell, eV": 0.09}}}, "run_times": ["r²SCAN relaxation of the perfect supercell, in our DFT code (128 atoms): 70 s on 16 vCPUs (AMD EPYC).", "r²SCAN single points at the full cutoff, on the fine mesh with a search for lower electronic states, and on the coarse mesh, in our DFT code (128 atoms): 373 s on 32 vCPUs (AMD EPYC).", "single points in PBEsol, RPBE, optB86b-vdW, in our DFT code (128 atoms): 147 s on 8 vCPUs (AMD EPYC).", "relaxations of a reference crystal or molecule in each functional, in our DFT code, 10 runs (1 to 8 atoms): 6 to 39 s each on 8 vCPUs (AMD EPYC, Intel Xeon).", "a search for single sites' forms with the learned potential PET-OMat-S 1.0, which only proposes structures, 3 runs (128 atoms): 55 to 94 s each on 4 vCPUs (Intel Xeon).", "r²SCAN relaxations of one site, in our DFT code, 3 runs (128 atoms): 111 to 133 s each on 8 vCPUs (AMD EPYC 9755).", "r²SCAN single points at the full cutoff, on the fine mesh with a search for lower electronic states, and on the coarse mesh, in our DFT code, 9 runs (128 to 129 atoms): 36 to 81 s each on one H100.", "single points in PBEsol, RPBE, optB86b-vdW, in our DFT code, 4 runs (128 to 129 atoms): 15 to 63 s each on one H100.", "a search for forms and paths with the learned potential PET-OMat-S 1.0, which only proposes structures (129 atoms): 2,961 s on 8 vCPUs (AMD EPYC).", "a stretch of the search for the lowest path, which is many r²SCAN relaxations and elastic bands, in our DFT code (129 atoms): 623 s on one H100."]}